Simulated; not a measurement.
{"material": "R-3c LaAlO₃(0001) on R-3m MgB₉N(0001)", "family": "junctions of semiconductors and insulators", "design": {"substrate": "MgB9N", "film": "LaAlO3", "fit": 1}, "method": "One abrupt interface between two stoichiometric slabs in vacuum, at 0 K, with the film strained to the substrate. Indices are on the axes of each space group's standard setting. Each crystal was relaxed beforehand in r²SCAN+rVV10 in VASP. The learned potential PET-MAD ranked its faces and endings, and with D3 chose the arrangement, and but for magnetic metals and some other magnets set the film's thinning and inner displacements and each slab's far face, which DFT holds as they are. r²SCAN+rVV10 in our DFT code (PAW, 480 eV, dipole correction) relaxed up to 6 Å on each side of the interface, and the same atoms of each slab alone, for up to three pairs of endings. The values are those of the pair with the highest work of separation less the cost of its two cuts, which is the potential's less what the bare slabs gain in DFT. Band edges are those of the unstrained bulk crystals in HSE06, plus any spin–orbit shift from r²SCAN in VASP, lined up by the atoms' potentials in each slab's middle, and followed to the interface along any field there.", "check_against_measurements": {"summary": "The valence offsets were compared with published measurements on 103 pairs, whatever face was measured, and the conduction offsets on 40, many of them derived from measured gaps. They were 0.91 and 0.93 eV off (root mean square). Half of the valence offsets were within 0.38 eV, but 19 missed by over 1 eV, and the worst by 3.9 eV. Sorted afterwards, those with a face that is said to be made neutral by a partly filled plane, or with a warning of a field, did no better than predicting no change, and those with a gap of over 6 eV were about 1.2 eV off. The work and the dipole are unchecked. About a fifth of the library was added after this comparison: most of its magnets, ordered alloys and semimetals, every crystal of over 24 atoms, and those with Pr, Nd or a noble gas.", "properties": {"valence offset": {"bar": "missed, with a mean error in a change of 0.92 eV, against a bar of 0.35 and 1.76 for predicting no change", "least_change_taken_as_resolved": "0.95 eV"}, "conduction offset": {"bar": "missed, with a mean error in a change of 0.70 eV, against a bar of 0.35 and 1.42 for predicting no change", "least_change_taken_as_resolved": "0.95 eV"}}}, "known_limit": "Our DFT code often warns that a k-mesh, which is shifted off Γ, lacks the crystal's symmetry. For 107 bulk crystals with that warning, the HSE06 gaps were within 0.1 eV of VASP's. Its effect on the slabs is untested.", "warnings": ["Nothing tests how far the two crystals would react in time, or whether this interface could be grown. Other faces, endings or oxygen contents can give very different values."], "caution": "Some of these results are doubtful; see the notes after them.", "substrate": {"formula": "MgB9N", "space_group": "R-3m", "lattice_lengths_A": [5.476, 5.476, 19.963], "face": "(0001)", "cells_in_the_ending": 1, "outer_planes_before_relaxing": "MgB₃, B₃ at 1.4 Å, N at 2.1 Å, B₃ at 2.4 Å", "on_the_relaxed_bare_face": "each element's outermost atom lies at a depth of 0.0 Å for B, 0.1 Å for Mg and 2.2 Å for N", "hse06_gap_eV": 2.35, "r2scan_rvv10_gap_without_spin_orbit_coupling_eV": 1.86, "spin_orbit_coupling_included": false, "bare_ionisation_energy_eV": 5.39, "bare_electron_affinity_eV": 3.04}, "film": {"formula": "LaAlO3", "space_group": "R-3c", "lattice_lengths_A": [5.35, 5.35, 13.066], "face": "(0001)", "cells_in_the_ending": 2, "outer_planes_before_relaxing": "LaO₃, Al₂ at 1.1 Å, La₂O₆ at 2.2 Å", "on_the_relaxed_bare_face": "each element's outermost atom lies at a depth of 0.0 Å for O, 0.2 Å for La and 1.4 Å for Al", "note": "The lattice lengths are the unstrained crystal's, and the bare levels the strained film's.", "hse06_gap_eV": 5.24, "r2scan_rvv10_gap_without_spin_orbit_coupling_eV": 4.34, "spin_orbit_coupling_included": true, "bare_ionisation_energy_eV": 7.19, "bare_electron_affinity_eV": 1.95}, "fit": "2 cells of LaAlO₃(0001) on 2 of MgB₉N(0001), with [2-1-10] along [1-210], in 51.9 Å² and 222 atoms; the film is strained by +2.4% and +2.4% in the plane and −0.8% along its normal", "values": {"valence_offset_eV": -2.48, "conduction_offset_eV": 0.41, "work_of_separation_J_per_m2": 1.7, "shortest_distance_across_A": 1.41, "interface_dipole_eV": -0.68, "alignment": "straddling (type I), with the lower conduction edge in MgB₉N and the higher valence edge in MgB₉N"}, "standard_errors": {}, "definitions": {"valence_offset_eV": "The film's valence edge less the substrate's.", "conduction_offset_eV": "The film's conduction edge less the substrate's.", "work_of_separation_J_per_m2": "The energy to part the interface into two relaxed slabs, with the film still strained.", "shortest_distance_across_A": "The shortest distance between an atom of the substrate and one of the film.", "interface_dipole_eV": "How far joining raises the film's levels against the substrate's, from where a common vacuum level puts them."}, "search": ["the learned potential PET-MAD, with D3's dispersion, relaxed 32 placings, and has a work of separation of 1.92 J/m² for this one", "MgB₉N ends, before relaxing and in one cell of its face, in MgB₃, B₃ at 1.4 Å, N at 2.1 Å, B₃ at 2.4 Å", "LaAlO₃(0001) is made neutral by a partly filled outer plane, and ends, before relaxing and in 2 cells of its face, in LaO₃, Al₂ at 1.1 Å, La₂O₆ at 2.2 Å"], "other_endings": [], "bonding": "shortest distance across 1.41 Å (O–B, the film's atom first); contacts within 1.17 times their covalent radii and 0.7 Å of both atoms' shortest: O–B 3.9 per nm² at 1.41–1.54 Å, O–Mg 3.9 per nm² at 1.93–2.09 Å, Al–B 3.9 per nm² at 2.29–2.32 Å, La–B 7.7 per nm² at 2.60–3.07 Å", "structure": {"cell_A": [[5.476, 0.0, 0.0], [0.0, 9.484, 0.0], [0.0, 0.0, 53.76]], "symbols": "Mg B B B B B B N B B B B B B N B B B B B B Mg Mg B B B B B B N B B B B B B N B B B B B B Mg Mg B B B B B B N B B B B B B N B B B B B B Mg Mg B B B B B B N B B B B B B N B B B B B B Mg Mg B B B B B B N B B B B B B N B B B B B B Mg Mg B B B B B B N B B B B B B N B B B B B B Mg La O O O Al Al La O O O La O O O Al Al La O O O La O O O Al Al La O O O La O O O Al Al La O O O La O O O Al Al La O O O La O O O Al Al La O O O La O O O Al Al La O O O La O O O Al Al La O O O La O O O Al Al O O La O", "substrate_atoms": 132, "positions_from_the_learned_potential_A": [[2.71, 4.75, 7.15], [3.55, 2.05, 7.25], [1.94, 2.05, 7.26], [2.74, 0.66, 7.26], [4.6, 2.66, 8.4], [0.87, 2.66, 8.4], [0.0, 4.17, 8.4], [2.74, 4.74, 9.22], [1.45, 4.0, 9.49], [4.03, 4.0, 9.49], [0.0, 1.49, 9.49], [4.02, 2.32, 10.1], [1.46, 2.32, 10.1], [2.74, 0.1, 10.1], [2.74, 1.58, 10.45], [0.88, 3.67, 11.15], [4.59, 3.67, 11.15], [0.0, 2.14, 11.15], [1.87, 4.24, 12.4], [3.61, 4.24, 12.4], [-0.0, 1.01, 12.4], [2.74, 1.58, 12.54], [5.48, 3.16, 13.7], [0.87, 0.5, 13.84], [4.6, 0.5, 13.84], [2.74, 3.74, 13.84], [1.85, 1.07, 15.1], [3.62, 1.07, 15.1], [2.74, 2.6, 15.1], [5.48, 3.16, 15.79], [4.19, 2.42, 16.13], [1.28, 2.42, 16.13], [5.48, 4.64, 16.13], [1.28, 0.74, 16.77], [4.19, 0.74, 16.77], [2.74, 3.26, 16.77], [0.0, 0.0, 17.11], [3.62, 2.09, 17.8], [1.85, 2.09, 17.8], [2.74, 0.56, 17.8], [4.6, 2.66, 19.05], [0.87, 2.66, 19.05], [-0.0, 4.17, 19.05], [0.0, 0.0, 19.2], [2.74, 1.58, 20.36], [0.87, 3.66, 20.5], [4.6, 3.66, 20.5], [5.48, 2.16, 20.5], [1.85, 4.24, 21.76], [3.62, 4.24, 21.77], [0.02, 1.01, 21.72], [2.74, 1.59, 22.42], [1.47, 0.84, 22.79], [4.03, 0.84, 22.7], [2.74, 3.06, 22.8], [1.29, 3.88, 23.43], [4.19, 3.91, 23.43], [0.05, 1.7, 23.37], [5.48, 3.17, 23.7], [0.89, 0.55, 24.49], [4.56, 0.63, 24.35], [2.73, 3.64, 24.56], [2.05, 0.89, 25.74], [3.56, 1.68, 25.15], [2.73, 2.53, 26.06], [5.22, 3.6, 25.73], [5.45, 0.01, 7.15], [0.81, 6.79, 7.25], [4.67, 6.79, 7.26], [0.0, 5.4, 7.26], [1.87, 7.4, 8.4], [3.61, 7.4, 8.4], [2.74, 8.91, 8.4], [0.0, 9.48, 9.22], [4.19, 8.74, 9.49], [1.29, 8.74, 9.49], [2.74, 6.23, 9.49], [1.28, 7.06, 10.1], [4.19, 7.06, 10.1], [0.0, 4.84, 10.1], [0.0, 6.32, 10.45], [3.62, 8.41, 11.15], [1.86, 8.41, 11.15], [2.74, 6.89, 11.15], [4.6, 8.98, 12.4], [0.87, 8.98, 12.4], [2.74, 5.75, 12.4], [0.0, 6.32, 12.54], [2.74, 7.9, 13.7], [3.61, 5.25, 13.84], [1.87, 5.25, 13.84], [-0.0, 8.48, 13.84], [4.59, 5.81, 15.1], [0.89, 5.81, 15.1], [5.48, 7.35, 15.1], [2.74, 7.9, 15.79], [1.45, 7.16, 16.13], [4.02, 7.16, 16.13], [2.74, 9.39, 16.13], [4.02, 5.48, 16.77], [1.45, 5.48, 16.77], [0.0, 8.0, 16.77], [2.74, 4.74, 17.11], [0.89, 6.83, 17.8], [4.59, 6.83, 17.8], [5.48, 5.3, 17.8], [1.87, 7.4, 19.05], [3.61, 7.4, 19.05], [2.74, 8.91, 19.05], [2.74, 4.74, 19.2], [5.48, 6.32, 20.36], [3.61, 8.41, 20.5], [1.87, 8.41, 20.5], [2.74, 6.9, 20.5], [4.59, 8.96, 21.74], [0.89, 8.97, 21.76], [2.73, 5.77, 21.77], [5.46, 6.33, 22.49], [4.17, 5.59, 22.84], [1.27, 5.58, 22.81], [5.45, 7.82, 22.82], [4.0, 8.66, 23.42], [1.43, 8.66, 23.44], [2.73, 6.42, 23.44], [2.72, 7.91, 23.74], [3.58, 5.26, 24.58], [1.79, 5.23, 24.52], [5.4, 8.52, 24.52], [4.5, 5.9, 25.97], [0.54, 5.82, 25.46], [5.39, 7.4, 25.81], [2.5, 7.47, 25.78], [2.11, 5.31, 46.33], [1.01, 3.19, 46.07], [4.43, 5.15, 46.2], [1.81, 7.54, 46.61], [1.91, 8.29, 45.09], [4.96, 3.73, 45.21], [1.92, 2.09, 44.24], [2.19, 6.74, 44.16], [3.14, 4.19, 44.21], [0.42, 4.68, 43.99], [4.69, 6.74, 44.13], [4.79, 2.14, 44.24], [0.48, 8.94, 44.26], [3.16, 9.31, 44.33], [1.97, 5.19, 43.06], [4.65, 0.48, 43.3], [1.94, 8.43, 41.99], [1.77, 3.63, 42.0], [0.75, 6.23, 41.98], [3.48, 5.8, 42.06], [4.65, 3.56, 42.04], [4.47, 8.35, 42.1], [3.38, 1.36, 42.07], [0.64, 1.11, 42.1], [1.93, 2.05, 40.99], [4.69, 6.78, 40.97], [1.93, 5.21, 39.9], [2.11, 0.47, 39.9], [3.21, 7.42, 39.89], [0.48, 7.73, 39.9], [4.67, 0.46, 39.9], [4.85, 5.21, 39.9], [0.47, 2.68, 39.89], [3.21, 2.99, 39.9], [1.93, 8.37, 38.82], [4.67, 3.62, 38.82], [1.93, 2.04, 37.74], [1.76, 6.78, 37.74], [0.65, 9.31, 37.73], [3.38, 9.0, 37.74], [4.67, 6.78, 37.74], [4.49, 2.04, 37.74], [3.39, 4.57, 37.73], [0.65, 4.26, 37.74], [1.93, 5.21, 36.66], [4.67, 0.46, 36.66], [1.93, 8.37, 35.58], [2.11, 3.63, 35.58], [3.21, 1.1, 35.57], [0.48, 1.41, 35.58], [4.67, 3.63, 35.58], [4.85, 8.37, 35.58], [0.47, 5.84, 35.57], [3.21, 6.15, 35.58], [1.93, 2.04, 34.5], [4.67, 6.79, 34.5], [1.93, 5.2, 33.42], [1.76, 0.46, 33.42], [0.65, 2.99, 33.42], [3.38, 2.68, 33.42], [4.67, 0.46, 33.42], [4.49, 5.2, 33.42], [3.39, 7.73, 33.42], [0.65, 7.42, 33.42], [1.91, 8.37, 32.35], [4.67, 3.64, 32.36], [1.94, 2.09, 31.28], [2.08, 6.82, 31.24], [3.24, 4.34, 31.3], [0.49, 4.54, 31.29], [4.66, 6.74, 31.31], [4.82, 2.06, 31.21], [0.42, 8.99, 31.25], [3.18, 9.34, 31.21], [1.93, 5.22, 30.12], [4.66, 0.48, 30.18], [1.95, 8.32, 29.18], [1.9, 3.6, 29.24], [0.55, 6.06, 29.18], [3.39, 5.95, 29.09], [4.6, 3.73, 29.18], [4.43, 8.36, 29.0], [3.44, 1.42, 28.95], [0.8, 0.98, 29.09], [1.83, 2.28, 28.06], [4.76, 6.72, 28.09], [2.49, 9.34, 26.59], [0.6, 7.7, 27.11], [4.82, 0.49, 27.12], [0.17, 2.73, 27.37]], "relaxed_positions_A": [[2.71, 4.75, 7.15], [3.55, 2.05, 7.25], [1.94, 2.05, 7.26], [2.74, 0.66, 7.26], [4.6, 2.66, 8.4], [0.87, 2.66, 8.4], [0.0, 4.17, 8.4], [2.74, 4.74, 9.22], [1.45, 4.0, 9.49], [4.03, 4.0, 9.49], [0.0, 1.49, 9.49], [4.02, 2.32, 10.1], [1.46, 2.32, 10.1], [2.74, 0.1, 10.1], [2.74, 1.58, 10.45], [0.88, 3.67, 11.15], [4.59, 3.67, 11.15], [0.0, 2.14, 11.15], [1.87, 4.24, 12.4], [3.61, 4.24, 12.4], [0.0, 1.01, 12.4], [2.74, 1.58, 12.54], [5.48, 3.16, 13.7], [0.87, 0.5, 13.84], [4.6, 0.5, 13.84], [2.74, 3.74, 13.84], [1.85, 1.07, 15.1], [3.62, 1.07, 15.1], [2.74, 2.6, 15.1], [5.48, 3.16, 15.79], [4.19, 2.42, 16.13], [1.28, 2.42, 16.13], [5.48, 4.64, 16.13], [1.28, 0.74, 16.77], [4.19, 0.74, 16.77], [2.74, 3.26, 16.77], [0.0, 0.0, 17.11], [3.62, 2.09, 17.8], [1.85, 2.09, 17.8], [2.74, 0.56, 17.8], [4.6, 2.66, 19.05], [0.87, 2.66, 19.05], [0.0, 4.17, 19.05], [0.0, 0.0, 19.2], [2.74, 1.58, 20.36], [0.87, 3.66, 20.5], [4.6, 3.66, 20.5], [5.48, 2.16, 20.5], [1.85, 4.24, 21.75], [3.62, 4.24, 21.77], [0.01, 1.01, 21.73], [2.75, 1.59, 22.42], [1.47, 0.85, 22.77], [4.03, 0.84, 22.72], [2.74, 3.06, 22.79], [1.28, 3.89, 23.41], [4.18, 3.92, 23.44], [0.04, 1.71, 23.37], [5.47, 3.18, 23.7], [0.91, 0.55, 24.47], [4.6, 0.58, 24.36], [2.71, 3.66, 24.52], [2.1, 0.87, 25.69], [3.68, 1.67, 25.18], [2.78, 2.57, 25.98], [5.33, 3.63, 25.75], [5.45, 0.01, 7.15], [0.81, 6.79, 7.25], [4.67, 6.79, 7.26], [0.0, 5.4, 7.26], [1.87, 7.4, 8.4], [3.61, 7.4, 8.4], [2.74, 8.91, 8.4], [0.0, 9.48, 9.22], [4.19, 8.74, 9.49], [1.29, 8.74, 9.49], [2.74, 6.23, 9.49], [1.28, 7.06, 10.1], [4.19, 7.06, 10.1], [0.0, 4.84, 10.1], [0.0, 6.32, 10.45], [3.62, 8.41, 11.15], [1.86, 8.41, 11.15], [2.74, 6.89, 11.15], [4.6, 8.98, 12.4], [0.87, 8.98, 12.4], [2.74, 5.75, 12.4], [0.0, 6.32, 12.54], [2.74, 7.9, 13.7], [3.61, 5.25, 13.84], [1.87, 5.25, 13.84], [0.0, 8.48, 13.84], [4.59, 5.81, 15.1], [0.89, 5.81, 15.1], [5.48, 7.35, 15.1], [2.74, 7.9, 15.79], [1.45, 7.16, 16.13], [4.02, 7.16, 16.13], [2.74, 9.39, 16.13], [4.02, 5.48, 16.77], [1.45, 5.48, 16.77], [0.0, 8.0, 16.77], [2.74, 4.74, 17.11], [0.89, 6.83, 17.8], [4.59, 6.83, 17.8], [5.48, 5.3, 17.8], [1.87, 7.4, 19.05], [3.61, 7.4, 19.05], [2.74, 8.91, 19.05], [2.74, 4.74, 19.2], [5.48, 6.32, 20.36], [3.61, 8.41, 20.5], [1.87, 8.41, 20.5], [2.74, 6.9, 20.5], [4.6, 8.96, 21.75], [0.89, 8.97, 21.76], [2.74, 5.77, 21.76], [5.47, 6.33, 22.47], [4.18, 5.59, 22.82], [1.28, 5.58, 22.79], [5.47, 7.81, 22.82], [4.01, 8.64, 23.43], [1.45, 8.66, 23.44], [2.74, 6.42, 23.43], [2.72, 7.91, 23.74], [3.59, 5.26, 24.57], [1.8, 5.22, 24.48], [5.46, 8.5, 24.52], [4.5, 5.87, 25.99], [0.6, 5.86, 25.48], [5.52, 7.38, 25.84], [2.52, 7.42, 25.75], [2.11, 5.26, 46.38], [1.01, 3.14, 46.11], [4.43, 5.1, 46.25], [1.81, 7.49, 46.65], [1.91, 8.24, 45.13], [4.96, 3.68, 45.25], [1.92, 2.04, 44.29], [2.19, 6.69, 44.2], [3.14, 4.14, 44.25], [0.43, 4.64, 44.04], [4.69, 6.69, 44.17], [4.8, 2.09, 44.28], [0.48, 8.89, 44.3], [3.16, 9.26, 44.38], [1.97, 5.14, 43.11], [4.65, 0.43, 43.34], [1.94, 8.38, 42.03], [1.77, 3.58, 42.05], [0.75, 6.18, 42.02], [3.48, 5.75, 42.11], [4.65, 3.51, 42.09], [4.47, 8.3, 42.15], [3.38, 1.31, 42.11], [0.64, 1.06, 42.15], [1.93, 2.0, 41.03], [4.69, 6.73, 41.01], [1.93, 5.16, 39.94], [2.11, 0.42, 39.94], [3.21, 7.37, 39.94], [0.48, 7.68, 39.94], [4.67, 0.41, 39.94], [4.85, 5.16, 39.94], [0.47, 2.63, 39.94], [3.22, 2.94, 39.94], [1.93, 8.32, 38.86], [4.67, 3.57, 38.86], [1.93, 1.99, 37.78], [1.76, 6.73, 37.78], [0.65, 9.26, 37.78], [3.39, 8.95, 37.78], [4.67, 6.73, 37.78], [4.5, 1.99, 37.78], [3.39, 4.52, 37.78], [0.65, 4.21, 37.78], [1.93, 5.16, 36.7], [4.67, 0.41, 36.7], [1.93, 8.32, 35.62], [2.11, 3.58, 35.62], [3.21, 1.05, 35.62], [0.48, 1.36, 35.62], [4.67, 3.58, 35.62], [4.85, 8.32, 35.62], [0.47, 5.79, 35.62], [3.22, 6.1, 35.62], [1.93, 1.99, 34.54], [4.67, 6.74, 34.54], [1.93, 5.15, 33.46], [1.76, 0.41, 33.46], [0.65, 2.94, 33.46], [3.39, 2.63, 33.46], [4.67, 0.41, 33.46], [4.5, 5.15, 33.46], [3.39, 7.68, 33.46], [0.65, 7.37, 33.46], [1.92, 8.33, 32.38], [4.68, 3.59, 32.38], [1.94, 2.04, 31.3], [2.1, 6.77, 31.3], [3.23, 4.27, 31.34], [0.5, 4.5, 31.34], [4.66, 6.7, 31.33], [4.84, 2.01, 31.24], [0.42, 8.93, 31.3], [3.18, 9.32, 31.27], [1.94, 5.17, 30.17], [4.66, 0.42, 30.21], [1.94, 8.25, 29.2], [1.87, 3.55, 29.27], [0.56, 6.04, 29.26], [3.4, 5.88, 29.16], [4.65, 3.67, 29.17], [4.38, 8.32, 29.08], [3.45, 1.41, 28.98], [0.81, 0.93, 29.14], [1.86, 2.22, 28.09], [4.76, 6.66, 28.12], [2.48, 9.33, 26.58], [0.57, 7.74, 27.24], [4.85, 0.39, 27.12], [0.23, 2.63, 27.36]], "largest_force_eV_per_A": 0.071}, "notes_on_the_results": {"warnings": ["The slab of MgB₉N carries a field, by which its levels are put 0.26 eV lower at the interface than in its middle. The values are less sure for that.", "Alone, the slab of MgB₉N has states deep in its gap, as a face that isn't fully reconstructed does. Its bare levels, the dipole and the work may therefore be far from a real surface's, and so may the line-up where the crystals hardly bond.", "LaAlO₃'s bare levels, and so the dipole, are those of its partly filled plane, and may be far from a real surface's. So may the line-up, where the crystals hardly bond.", "The joined cell has next to no gap in r²SCAN, so the offsets depend on how the states there are filled.", "The crystals have begun to react or mix, and the values include that. These atoms have lost at least half of their shortest bonds to their own crystal, and are bonded to the other: 1 O of LaAlO₃ (from Al to B)."]}, "run_times": ["structure search with the learned potential PET-MAD and D3 (222 atoms): 914 s on 16 vCPUs (AMD EPYC).", "r²SCAN+rVV10 potentials and edges of a bulk crystal in our DFT code, 2 runs (10 to 22 atoms): 4 to 9 s each on 16 vCPUs (AMD EPYC, Intel Xeon).", "HSE06 band edges of a bulk crystal in our DFT code, 2 runs (10 to 22 atoms): 6 to 10 s each on 16 vCPUs (AMD EPYC, Intel Xeon).", "r²SCAN+rVV10 relaxation of a slab in our DFT code, 4 runs (90 to 222 atoms): 183 to 1,172 s each on 16 vCPUs (Intel Xeon).", "r²SCAN+rVV10 single point of a slab in our DFT code, 3 runs (90 to 222 atoms): 40 to 138 s each on 16 vCPUs (Intel Xeon)."]}